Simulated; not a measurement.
{"material": "ZrSi", "structure_type": "CrB type", "space_group": "Cmcm (63)", "method": "Plane-wave PAW DFT, on a perfect, fully ordered crystal. r²SCAN, PBEsol and RPBE each relaxed it at 0 K within its space group, and searched its primitive cell for a lower electronic or magnetic state. Each keeps its own lattice. The main method is r²SCAN, whose lattice and moments any further method takes, with no such search. Spin–orbit coupling is left out unless it's named. The values are thermal means at 295 K over the interpolated bands' Fermi surface, of both spins. ρλ is the resistivity times the mean free path if every state has the same path, and at equal specularity and reflection a lower one usually means that walls and grain boundaries cost less. Its mean is that of the mean conductivity. The ballistic conductance is per area of the named plane. Sheets are counted in the double-zone scheme where the space group sticks bands together. These values have no lab check of their own.", "conventional_cell_by_method": {"r²SCAN": {"a_A": 3.7687, "b_A": 9.945, "c_A": 3.7603}, "PBEsol": {"a_A": 3.7316, "b_A": 9.8795, "c_A": 3.7416}, "RPBE": {"a_A": 3.797, "b_A": 10.0116, "c_A": 3.7897}}, "primitive_cell_in_r²SCAN": {"vectors_A": [[1.8844, -4.9725, 0.0], [1.8844, 4.9725, 0.0], [0.0, 0.0, 3.7603]], "fractional_sites": [["Zr", 0.1451, 0.8549, 0.25], ["Zr", 0.8549, 0.1451, 0.75], ["Si", 0.4221, 0.5779, 0.25], ["Si", 0.5779, 0.4221, 0.75]]}, "by_method": {"r²SCAN": {"rho_lambda_1e-16_ohm_m2": {"along a": 26.0, "along b": 23.6, "along c": 20.8, "mean": 23.3}, "ballistic_conductance_1e15_S_m2": {"(001)": 0.347, "(100)": 0.307, "(010)": 0.299, "(110)": 0.312, "(101)": 0.305, "(011)": 0.349, "(111)": 0.313, "mean over all planes": 0.322}, "area_of_both_spins_per_A2": 13.1, "mean_speed_1e5_m_s": 6.4, "states_per_eV_and_atom": 0.242}, "PBEsol": {"rho_lambda_1e-16_ohm_m2": {"along a": 25.3, "along b": 22.7, "along c": 20.7, "mean": 22.7}, "ballistic_conductance_1e15_S_m2": {"(001)": 0.353, "(100)": 0.315, "(010)": 0.31, "(110)": 0.321, "(101)": 0.31, "(011)": 0.356, "(111)": 0.318, "mean over all planes": 0.33}, "area_of_both_spins_per_A2": 13.5, "mean_speed_1e5_m_s": 6.17, "states_per_eV_and_atom": 0.25}, "RPBE": {"rho_lambda_1e-16_ohm_m2": {"along a": 26.8, "along b": 24.1, "along c": 21.3, "mean": 23.8}, "ballistic_conductance_1e15_S_m2": {"(001)": 0.339, "(100)": 0.298, "(010)": 0.293, "(110)": 0.304, "(101)": 0.297, "(011)": 0.342, "(111)": 0.305, "mean over all planes": 0.315}, "area_of_both_spins_per_A2": 12.8, "mean_speed_1e5_m_s": 5.96, "states_per_eV_and_atom": 0.259}, "r²SCAN with spin–orbit coupling": {"rho_lambda_1e-16_ohm_m2": {"along a": 26.5, "along b": 24.0, "along c": 21.1, "mean": 23.7}, "ballistic_conductance_1e15_S_m2": {"(001)": 0.341, "(100)": 0.3, "(010)": 0.293, "(110)": 0.306, "(101)": 0.3, "(011)": 0.344, "(111)": 0.308, "mean over all planes": 0.317}, "area_of_both_spins_per_A2": 12.9, "mean_speed_1e5_m_s": 6.33, "states_per_eV_and_atom": 0.241}, "LAK": {"rho_lambda_1e-16_ohm_m2": {"along a": 26.1, "along b": 23.8, "along c": 20.8, "mean": 23.4}, "ballistic_conductance_1e15_S_m2": {"(001)": 0.345, "(100)": 0.305, "(010)": 0.296, "(110)": 0.311, "(101)": 0.305, "(011)": 0.348, "(111)": 0.312, "mean over all planes": 0.321}, "area_of_both_spins_per_A2": 13.1, "mean_speed_1e5_m_s": 6.47, "states_per_eV_and_atom": 0.239}, "TASK": {"rho_lambda_1e-16_ohm_m2": {"along a": 26.3, "along b": 24.3, "along c": 20.9, "mean": 23.6}, "ballistic_conductance_1e15_S_m2": {"(001)": 0.343, "(100)": 0.302, "(010)": 0.29, "(110)": 0.307, "(101)": 0.303, "(011)": 0.345, "(111)": 0.31, "mean over all planes": 0.317}, "area_of_both_spins_per_A2": 12.9, "mean_speed_1e5_m_s": 6.78, "states_per_eV_and_atom": 0.225}, "HSE06": {"rho_lambda_1e-16_ohm_m2": {"along a": 26.7, "along b": 24.2, "along c": 21.3, "mean": 23.9}, "ballistic_conductance_1e15_S_m2": {"(001)": 0.339, "(100)": 0.299, "(010)": 0.293, "(110)": 0.304, "(101)": 0.298, "(011)": 0.341, "(111)": 0.305, "mean over all planes": 0.314}, "area_of_both_spins_per_A2": 12.8, "mean_speed_1e5_m_s": 7.19, "states_per_eV_and_atom": 0.21}}, "mean_rho_lambda": {"range_across_methods_as_percent_of_their_mean": 4.9, "over_copper's_in_the_same_functional": {"r²SCAN": 3.54, "PBEsol": 3.48, "RPBE": 3.44, "r²SCAN with spin–orbit coupling": 3.6, "LAK": 3.55, "TASK": 3.59, "HSE06": 3.62}}, "sheets_in_r²SCAN_at_0_K_with_at_least_1_percent_of_the_area": [{"copies": 1, "form": "closed, around electrons", "percent_of_the_area": 42.0, "mean_speed_1e5_m_s": 6.34}, {"copies": 1, "form": "open", "percent_of_the_area": 38.0, "mean_speed_1e5_m_s": 6.36}, {"copies": 2, "form": "closed, around electrons", "percent_of_the_area": 20.0, "mean_speed_1e5_m_s": 6.48}], "percent_of_the_projected_states_within_0.1_eV_of_the_Fermi_level_in_r²SCAN": {"Zr s": 1, "Zr p": 2, "Zr d": 81, "Si s": 1, "Si p": 12, "Si d": 3}, "run_times": ["r²SCAN relaxation of the crystal, with a search for lower electronic states, in the DFT code (4 atoms): 105 s on 16 vCPUs (AMD EPYC).", "PBEsol relaxation of the crystal, with a search for lower electronic states, in the DFT code (4 atoms): 50 s on 32 vCPUs (AMD EPYC).", "RPBE relaxation of the crystal, with a search for lower electronic states, in the DFT code (4 atoms): 58 s on 32 vCPUs (AMD EPYC).", "r²SCAN Fermi surface, in the DFT code (4 atoms): 22 s on 16 vCPUs (AMD EPYC).", "PBEsol Fermi surface, in the DFT code (4 atoms): 13 s on 16 vCPUs (AMD EPYC).", "RPBE Fermi surface, in the DFT code (4 atoms): 13 s on 16 vCPUs (AMD EPYC).", "r²SCAN with spin–orbit coupling Fermi surface, in the DFT code (4 atoms): 47 s on 16 vCPUs (AMD EPYC).", "LAK Fermi surface, in the DFT code (4 atoms): 19 s on 16 vCPUs (Intel Xeon).", "TASK Fermi surface, in the DFT code (4 atoms): 20 s on 16 vCPUs (AMD EPYC).", "HSE06 Fermi surface, in the DFT code (4 atoms): 25 s on 16 vCPUs (AMD EPYC)."]}